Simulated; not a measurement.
{"property": "segregation of a dopant, solute or vacancy to a planar fault", "host": "GaN", "host_structure": "wurtzite", "fault": "extrinsic stacking fault on (0 0 0 1)", "guest": "interstitial Li, at a charge of +1", "series": ["Interstitials at the extrinsic stacking fault on (0 0 0 1) in wurtzite GaN"], "definition": "A segregation energy is that of the cell with the guest at a site, less that with it at the reference, 12.7 Å from the fault's middle. A negative one means that the fault binds the guest. The cell has a uniform background of opposite charge, and no free carriers. The record is for this charge alone, which needn't be the stable one. The fault is polar: in r²SCAN an electron's potential energy steps by −0.287 eV across it, as the height rises towards the cation face. So a positive guest lies 0.287 eV higher anywhere above the fault, until free carriers screen the step. Its energies are shifted to count from the crystal on the other side, with the repeated cell's own field taken out. Every method takes r²SCAN's step, so they agree more than they otherwise would.", "method": "r²SCAN, with plane waves and PAW, in a fixed periodic cell of 264 sites, in which the faults lie 29 Å apart and the guest 11.0 Å from its images. The learned potential PET-MAD, which knows no charge, relaxed 32 starts, in the empty spheres and bonds near the fault and far from it. r²SCAN relaxed every atom from 19 starts, among them the potential's lowest forms, shaken and without symmetry. The plane waves faded out smoothly about a cutoff of 510 eV, with Gaussian smearing of 0.01 eV, and energies are taken to zero width. The k-mesh was 2×2×1, shifted off Γ. The DFT code's search for lower electronic states ran on each final structure, and included magnetic ones. HSE06 and PBEsol repeated the main sites as single points on r²SCAN's structures, at 480 and 480 eV. The structures were scaled by 1.000 for PBEsol, which brings the pure host to that functional's own volume. There is no spin–orbit coupling, and no vibration or temperature. Neighbours are listed out to 2.37 Å, or to 1.22 times the nearest one's distance if that is more.", "known_errors": "No segregation energy has been checked against a measurement. Wider or longer cells moved ten guests' energies by 0.003 eV (3%) on average, and at most by 0.019. A search with about three times the starts, and harder shakes, changed one of 32 cases drawn at random by over 0.01 eV: an interstitial H, by 0.08. None of those guests had a lone pair.", "segregation_energy_on_the_lowest_site_found_in_or_beside_the_fault_eV": {"r2SCAN": -0.25, "HSE06": -0.277, "PBEsol": -0.208}, "agreement": "The methods agree on the sign. They span 0.069, or 28% of their mean size.", "sites": [{"height_ang": 0.32, "segregation_energy_eV": {"r2SCAN": -0.154}, "r2SCAN": {"neighbours_ang": "4 N at 1.913, 6 Ga at 2.359", "bader_charge_e": 0.84, "gap_on_a_mesh_that_misses_the_band_edges_eV": 2.66}}, {"height_ang": -0.33, "segregation_energy_eV": {"r2SCAN": 1.165}, "r2SCAN": {"neighbours_ang": "4 Ga at 2.135, 3 N at 2.200, 3 N at 2.209", "bader_charge_e": 0.85, "gap_on_a_mesh_that_misses_the_band_edges_eV": 2.67}}, {"height_ang": 2.26, "segregation_energy_eV": {"r2SCAN": 1.253}, "r2SCAN": {"neighbours_ang": "4 Ga at 2.135, 3 N at 2.200, 3 N at 2.207", "bader_charge_e": 0.85, "gap_on_a_mesh_that_misses_the_band_edges_eV": 2.63}}, {"height_ang": -2.28, "segregation_energy_eV": {"r2SCAN": -0.25, "HSE06": -0.277, "PBEsol": -0.208}, "r2SCAN": {"neighbours_ang": "1 N at 1.908, 3 N at 1.914, 6 Ga at 2.360", "bader_charge_e": 0.84, "gap_on_a_mesh_that_misses_the_band_edges_eV": 2.72}}, {"height_ang": 2.91, "segregation_energy_eV": {"r2SCAN": -0.069}, "r2SCAN": {"neighbours_ang": "4 N at 1.913, 6 Ga at 2.360", "bader_charge_e": 0.84, "gap_on_a_mesh_that_misses_the_band_edges_eV": 2.63}}, {"height_ang": -2.92, "segregation_energy_eV": {"r2SCAN": 1.069}, "r2SCAN": {"neighbours_ang": "4 Ga at 2.135, 3 N at 2.200, 3 N at 2.205", "bader_charge_e": 0.85, "gap_on_a_mesh_that_misses_the_band_edges_eV": 2.74}}, {"height_ang": -4.96, "segregation_energy_eV": {"r2SCAN": 0.012}, "r2SCAN": {"neighbours_ang": "3 N at 1.943, 3 Ga at 2.322", "bader_charge_e": 0.85, "gap_on_a_mesh_that_misses_the_band_edges_eV": 2.8}}, {"height_ang": -12.74, "role": "the reference", "stands_at_eV": 0.0, "r2SCAN": {"neighbours_ang": "3 N at 1.942, 3 Ga at 2.323", "bader_charge_e": 0.85, "gap_on_a_mesh_that_misses_the_band_edges_eV": 2.83}}], "clean_fault_r2SCAN": {"energy_mJ_per_m2": 78.7, "expansion_along_the_normal_ang": 0.013, "volume_for_each_site_ang3": 11.38}, "perfect_crystal_r2SCAN": {"space_group": "P6_3mc (186)", "unstrained_cell_to_which_the_indices_refer": {"a_ang": 3.184, "b_ang": 3.184, "c_ang": 5.184, "alpha": 90.0, "beta": 90.0, "gamma": 120.0}, "bulk_modulus_at_fixed_shape_and_sites_GPa": 197, "unstrained_gap_eV": 2.37}, "structures_r2SCAN": {"about": "The atoms are those nearest the guest, in Å from it, with z along the fault's normal.", "cell_ang": [[9.551, -5.514, 0.0], [0.0, 11.029, 0.0], [0.0, 0.0, 28.526]], "at_a_height_of_-2.28_ang": ["Li 0.000 0.000 0.000", "N 0.000 0.000 -1.908", "N -1.562 0.902 0.639", "N 0.000 -1.804 0.639", "N 1.562 0.902 0.639", "Ga -1.668 -0.963 1.361", "Ga 0.000 1.926 1.361", "Ga 1.668 -0.963 1.361", "Ga -1.665 0.961 -1.371", "Ga 0.000 -1.922 -1.371", "Ga 1.665 0.961 -1.371"], "at_the_reference": ["Li 0.000 0.000 0.000", "N -1.562 -0.902 0.719", "N 0.000 1.804 0.719", "N 1.562 -0.902 0.719", "Ga -1.674 -0.967 -1.288", "Ga 0.000 1.933 -1.289", "Ga 1.674 -0.967 -1.288", "Ga 1.659 0.958 1.442", "Ga 0.000 -1.915 1.442", "Ga -1.658 0.958 1.442", "N 0.000 -1.822 -1.840", "N -1.578 0.911 -1.840", "N 1.578 0.911 -1.840"]}, "run_times": ["r²SCAN relaxation of the perfect crystal, in the DFT code (4 atoms): 12 s on 8 vCPUs (AMD EPYC).", "r²SCAN relaxation of a fault, with single points of it and of the perfect crystal, in the DFT code, 2 runs (22 to 42 atoms): 70 to 102 s each on 16 vCPUs (AMD EPYC).", "a search of a guest's sites and forms on the learned potential PET-MAD (264 atoms): 315 s on 16 vCPUs (AMD EPYC).", "r²SCAN runs of the wide cell without a guest, in the DFT code, 2 runs (264 atoms): 57 to 280 s each on 16 vCPUs (AMD EPYC, Intel Xeon).", "r²SCAN relaxation and single point of a guest at one site, in the DFT code, 19 runs (265 atoms): 397 to 1,598 s each on 16 vCPUs (AMD EPYC, Intel Xeon).", "HSE06 single points on r²SCAN's structures, in the DFT code (265 atoms): 1,966 s on 32 vCPUs (AMD EPYC).", "PBEsol search for the perfect crystal's volume, in the DFT code (4 atoms): 4 s on 8 vCPUs (AMD EPYC).", "PBEsol single points on r²SCAN's structures, in the DFT code, 2 runs (265 atoms): 188 to 428 s each on 16 vCPUs (AMD EPYC, Intel Xeon)."]}